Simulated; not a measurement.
{"formula": "Ba2Ca2P2Se", "space_group": "I4/mmm", "property": "Seebeck coefficient against doping and temperature", "of": {"carriers": "holes"}, "method": {"name": "Boltzmann equation at a constant relaxation time, on r²SCAN's bands with spin–orbit coupling and without rVV10", "program": "The DFT code and BoltzTraP2 26.3.1", "known_error": "In our tests on 18 doped crystals with gaps under 1 eV in r²SCAN, it missed 76 measured coefficients by 24 μV/K in the median, and nine in ten by under 100. Our checks add no k-points between the lines that a note describes, so a value can occasionally be off by several times what they show, above all where many bands cross near an edge, as in a supercell."}, "notes": ["Each mass is that of one parabolic band with as many holes and the same conductivity or Seebeck coefficient. Those are of the holes alone, and count the undoped crystal's own among them.", "The values without an axis are for grains of all orientations side by side.", "While one sign of carrier conducts, the coefficient depends on how the relaxation time changes with energy, and not on its length. The second set of values has scattering in proportion to the density of states, which in doped crystals missed measurements by more, nearly always falling short, and sometimes had the wrong sign.", "The highest power factor is sought among the dopings of 10¹⁷ to 10²¹ per cm³ that give the coefficient the carriers' own sign, and leave the Fermi level within 0.5 eV of the gap.", "Doping only moves the Fermi level in the static crystal's bands, which is crude at 10²¹ per cm³. Phonon drag and polarons are left out, and whether the crystal can be so doped or so heated isn't calculated."], "caution": "Some of these results are doubtful; see the notes after them.", "structure": {"cell": {"a": 5.207, "c": 16.902}, "sites": [["Ba", "4e", 0, 0, 0.1854], ["Ca", "4c", 0, 0.5, 0], ["P", "4e", 0, 0, 0.3754], ["Se", "2a", 0, 0, 0]], "relaxed_in": "r²SCAN+rVV10", "starting_structure": "a guess, made by putting other elements into a structure that a learned potential had relaxed, and scaling its cell"}, "values": {"net_doping_per_cm3": [1e+18, 1e+19, 1e+20, 1e+21], "seebeck_coefficient_microvolt_per_K": {"300 K": [545, 347, 151, 36], "600 K": [587, 418, 224, 77], "900 K": [-49, 398, 281, 116]}, "seebeck_coefficient_with_scattering_by_density_of_states_microvolt_per_K": {"300 K": [533, 335, 136, -30], "600 K": [453, 383, 185, -4], "900 K": [-320, 172, 224, 40]}, "seebeck_coefficient_by_axis_microvolt_per_K": {"a": {"300 K": [556, 358, 166, 69], "600 K": [557, 451, 260, 118], "900 K": [-279, 327, 325, 160]}, "c": {"300 K": [541, 343, 146, 12], "600 K": [600, 405, 208, 44], "900 K": [476, 444, 256, 78]}}, "conductivity_over_relaxation_time_1e18_per_ohm_m_s": {"300 K": [0.04, 0.39, 3.8, 22], "600 K": [0.033, 0.32, 3.0, 19], "900 K": [0.13, 0.26, 2.2, 15]}, "conductivity_over_relaxation_time_by_axis_1e18_per_ohm_m_s": {"a": {"300 K": [0.015, 0.15, 1.5, 14], "600 K": [0.015, 0.14, 1.4, 12], "900 K": [0.14, 0.15, 1.2, 11]}, "c": {"300 K": [0.089, 0.89, 8.4, 38], "600 K": [0.069, 0.68, 6.3, 31], "900 K": [0.12, 0.47, 4.3, 25]}}, "undoped_seebeck_coefficient_microvolt_per_K": {"600 K": -184, "900 K": -167}, "undoped_seebeck_coefficient_with_scattering_by_density_of_states_microvolt_per_K": {"600 K": -498, "900 K": -350}, "undoped_seebeck_coefficient_by_axis_microvolt_per_K": {"a": {"600 K": -483, "900 K": -347}, "c": {"600 K": 578, "900 K": 439}}, "undoped_conductivity_over_relaxation_time_1e18_per_ohm_m_s": {"600 K": 0.0096, "900 K": 0.14}, "undoped_conductivity_over_relaxation_time_by_axis_1e18_per_ohm_m_s": {"a": {"600 K": 0.01, "900 K": 0.16}, "c": {"600 K": 0.0081, "900 K": 0.097}}, "undoped_carriers_of_each_sign_per_cm3": {"600 K": 1e+17, "900 K": 1.8e+18}, "fermi_level_below_the_valence_band_top_eV": {"300 K": [-0.11, -0.05, 0.02, 0.21], "600 K": [-0.27, -0.15, -0.02, 0.17], "900 K": [-0.39, -0.28, -0.09, 0.13]}, "conductivity_mass_in_electron_masses": {"300 K": [0.71, 0.71, 0.75, 1.3], "600 K": [0.88, 0.88, 0.93, 1.5], "900 K": [1.2, 1.2, 1.3, 1.8]}, "seebeck_mass_in_electron_masses": {"300 K": [1.5, 1.5, 1.3, 1.2], "600 K": [1.3, 1.3, 1.3, 1.3], "900 K": [1.4, 1.4, 1.4, 1.4]}, "highest_power_factor_over_relaxation_time_1e10_W_per_m_K2_s": {"300 K": 8.8, "600 K": 16, "900 K": 23}, "doping_at_that_power_factor_per_cm3": {"300 K": 8e+19, "600 K": 2e+20, "900 K": 4e+20}, "seebeck_coefficient_at_that_power_factor_microvolt_per_K": {"300 K": 174, "600 K": 170, "900 K": 172}, "gap_of_these_bands_eV": 0.67}, "ground_state": {"method": "r²SCAN+rVV10", "program": "dft", "energy_above_hull_meV_per_atom": 349, "magnetic_order": "none"}, "notes_on_the_results": {"notes": ["The undoped crystal's own electrons and holes change the coefficient by 10 μV/K or more up to 10¹⁸ per cm³ at 600 K and up to 10¹⁹ at 900 K, and the second set's often at heavier doping and lower temperature too. Those values, of which some even have their sign reversed, hang on the gap, and on giving electrons and holes the same relaxation time. r²SCAN usually makes a gap too narrow. HSE06 gives these bands a gap of 1.00 eV.", "The bands have a gap of 0.67 eV, against a gap of 0.68 eV without spin–orbit coupling.", "Within 0.3 eV of their top, the valence bands have maxima at a point near k = (0.08, 0.08, 0) (one valley), at the zone-boundary point k = (0, 0, 1) (one valley, 0.15 eV lower), at a point near k = (0.28, 0, 1) (4 valleys, 0.23 eV lower), at the zone-boundary point k = (0, 0, 1) (one valley, 0.23 eV lower) and further off at other points. Here k is in the reciprocal axes of the conventional cell. Valleys with a barrier of under 15 meV between them count as one. Where two bands cross, the interpolation can make the crossing look like a valley.", "The sums count the calculated bands' states within 1.2 eV of the band edges, with BoltzTraP2's limit on the Fermi function's argument (fd._FD_XMAX) set to 60. For the second set, our script finds the mean squared velocity at each energy in bins of 0.005 meV, on up to eight randomly shifted k-meshes.", "BoltzTraP2 interpolated the bands from 293 k-points that symmetry leaves distinct, and misses further points near the edges by about 1 meV. The crystal's lattice planes lie up to 8.5 Å apart, so each k-point near a band edge was put on a line of 12 across the zone, at right angles to those planes. As a check, the sums were repeated with lines of half as many, and with a Fourier series that is smoother from one line to the next, each time with other random shifts. That changes the given tables of Seebeck coefficients and conductivities by 2% or less, with a coefficient's size taken as at least 86 μV/K and at most 500.", "The undoped values hang on the gap, and the coefficient above all on the assumption that electrons and holes have the same relaxation time. At 300 K so few carriers cross the gap that they aren't given.", "The remaining notes are on the crystal's structure and ground state.", "At its size, the gap in r²SCAN+rVV10 is typically 20 to 40% too narrow, by our tests, and can be under half the real one."]}, "run_times": {"this_property": ["r²SCAN single point, 2 runs (7 atoms): 7 s (36 k-points) and 9 s (147 k-points) on 4 vCPUs (AMD EPYC).", "r²SCAN single point with band energies, 2 runs (7 atoms, 100 k-points): 10 s (bands at 13 k-points) and 14 s (bands at 61 k-points) on 4 vCPUs (AMD EPYC).", "r²SCAN+SOC single point with band energies, 3 runs (7 atoms, 100 k-points): from 6 s (bands at 64 k-points) to 16 s (bands at 51 k-points) on 16 vCPUs, summing to 31 s.", "r²SCAN+SOC single point with band energies (7 atoms, 100 k-points, bands at 3 k-points): 20 s on 4 vCPUs (Intel Xeon).", "r²SCAN+SOC single point with band energies (7 atoms, 100 k-points, bands at 185 k-points): 3.8 min on 4 vCPUs (Intel Xeon).", "BoltzTraP2, band interpolation and Boltzmann transport, 3 runs (7 atoms, 9 bands): from 18 s to 27 s (both of those: 293 irreducible k-points) on 4 vCPUs (AMD EPYC), summing to 65 s.", "BoltzTraP2, band interpolation and search for valleys (7 atoms, 9 bands, 114 irreducible k-points): 4 s on 4 vCPUs (Intel Xeon).", "Together these used 32 vCPU-minutes."]}}